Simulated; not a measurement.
{"title": "Ar dissolved in RuAl, between its sites and at its vacancies", "series": ["Ar in intermetallic compounds, at vacancies", "Ar in intermetallic compounds, between the sites", "Light impurities in RuAl, at Al vacancies", "Light impurities in RuAl, at Ru vacancies", "Light impurities in RuAl, between the sites"], "method": "Plane-wave PAW DFT in VASP 6.6.1, in a neutral periodic cell of the ideal crystal, of fixed size, with no spin–orbit coupling. The supercells have no spin, though PBEsol tested the guest's main structures for a moment. The learned potentials PET-MAD-S 1.6 and PET-OMat-S 1.0 proposed structures and shaped the optimiser's steps, and give none of the values. r²SCAN relaxed them with quicker settings: a coarse 2×2×2 k-mesh, a smearing of 0.2 eV, a cutoff of 400 eV, and softer PAW datasets, some with fewer semicore shells. Those also gave the guest's force constants, by central differences with the host held still. Its final energies are single points at 500 eV, with the recommended or harder datasets, on a 5×5×5 mesh in the coarse mesh's density (Harris's energy), extrapolated from a smearing of 0.1 eV to none. For those each structure was given any symmetry that it had within 0.1 Å, and stretched to those datasets' lattice, which was relaxed at 800 eV. r²SCAN+rVV10, PBEsol and RPBE gave single points at those structures on the coarse mesh, stretched to each one's own lattice (for r²SCAN+rVV10 only to first order, by the pressure), and take r²SCAN's correction for the mesh and its force constants. Each relaxed its own gases and elements.", "search": "Each potential relaxed the guest from starts all over the crystal and within 2.8 Å of each vacancy, and shook the lowest forms. Forms with a neighbour of another element in the vacancy, and the guest at that neighbour's site, were also sought. r²SCAN screened the unlike low ones by single points, and relaxed the likeliest. A lower form can be missed, and the guest meets no other defect or guest. Twenty random cases were searched again, harder and from another seed but with the same potentials. They gave no lower interstitial, and one trap that was 0.04 eV lower. ", "definitions": "A solution energy is that of putting one guest atom in the crystal, in the lowest form found, and is positive where that costs energy. It's static unless it has the zero-point energies, of the guest and the gas alone. At a vacancy the guest may take the empty site or lie beside it, and the removed atom joins its own pure element (face-centred cubic Al; hexagonal close-packed Ru), so those energies are lower in a crystal that is poor in that element, and the sites are not for one equilibrium. A binding energy is that gained when an interstitial guest meets a vacancy that is already there. A solubility is the guests per host atom in equilibrium with 1 bar of each named gas, for an ideal gas and guests that don't meet. Above about −2 it only says how far the guest's activity must fall for the solution to be dilute, and any compound that the guest forms with the host would cap it. Values at a temperature count the guest's own harmonic vibrations and its equivalent places, but not the host's vibrations, expansion, melting or changes of phase, which can be worth a decade or two. A relaxation volume is the defect's swelling of the crystal at a fixed shape: the rise in the cell's pressure times its volume, over the bulk modulus for an even scaling of the perfect crystal. A free crystal's can differ much where the crystal is anisotropic or its atoms shift under pressure, and a small one even in sign. The strain energy is roughly what the even swelling would release, and hasn't been taken off.", "known_errors": "We found no sound measurement for this sort of guest and host, so these values are unchecked. In tests, a still finer mesh moved solution and binding energies by up to 0.07 eV (6%) in eight cases, harder datasets at 600 eV by up to 0.04 eV (1%) in six, and a self-consistent density moved five solution energies by up to 0.03 eV (1%). Seventeen metals' vacancies were within 3% of a second program's. The fine mesh's own correction can be 0.6 eV (20 to 60%), so the other methods, which borrow it, aren't wholly independent. The cell's size wasn't tested. Relaxation volumes come from the coarse mesh, and were up to 12% off for five interstitials, and probably about 20% for copper's vacancy, though one doubtful test gave 50%.", "doubts": ["Some of these results are doubtful; see the notes after them."], "host": {"name": "RuAl", "structure": "CsCl type", "space_group": "Pm-3m (221)", "r²SCAN lattice constants, Å": [2.983, 2.983, 2.983], "r²SCAN bulk modulus, under a uniform stretch with no relaxation, GPa": 222, "supercell": "108 sites, about 13 Å or more from their images", "formation energy, eV per atom": {"r²SCAN": -0.72, "r²SCAN+rVV10": -0.71, "PBEsol": -0.63, "RPBE": -0.64}, "r²SCAN mean Bader charges, e": {"Ru": -2.05, "Al": 2.05}}, "forms": {"as an interstitial": {"solution energy, eV": {"from Ar gas": {"static": {"r²SCAN": 11.63, "r²SCAN+rVV10": 11.56, "PBEsol": 11.24, "RPBE": 11.61}, "with zero-point energies": {"r²SCAN": 11.69, "r²SCAN+rVV10": 11.62, "PBEsol": 11.29, "RPBE": 11.67}}}, "agreement": "r²SCAN, r²SCAN+rVV10, PBEsol and RPBE put the static solution energy from Ar gas from 11.24 to 11.63 eV, a spread of 3% of r²SCAN's value.", "log₁₀ of the solubility in this form": {"under Ar": {"100 °C": {"r²SCAN": -163.8, "r²SCAN+rVV10": -162.8, "PBEsol": -158.4, "RPBE": -163.5}, "400 °C": {"r²SCAN": -93.6, "r²SCAN+rVV10": -93.0, "PBEsol": -90.6, "RPBE": -93.4}, "800 °C": {"r²SCAN": -61.0, "r²SCAN+rVV10": -60.7, "PBEsol": -59.1, "RPBE": -60.9}}}, "r²SCAN's lowest form": {"form": "The guest lies 1.59 Å from the nearest site, which is one of Ru.", "guest's nearest atoms' distances, Å": {"Al": [2.24, 2.24, 2.73, 2.73], "Ru": [2.25, 2.25, 2.86, 2.86]}, "guest's Bader charge, e": -0.5, "guest's Bader volume, Å³": 13.5, "quanta of the guest's vibrations, meV": [32, 32, 42], "relaxation volume, Å³": 28.2, "strain energy of the fixed cell, eV": 0.38, "atoms around the guest (x y z from it, Å)": "Al 1.19 1.89 0.00; Al 1.19 -1.89 0.00; Ru -0.72 0.00 2.13; Ru -0.72 0.00 -2.13; Al -2.20 -1.62 0.00; Al -2.20 1.62 0.00; Ru 2.42 0.00 -1.51; Ru 2.42 0.00 1.51; Ru -0.57 -2.93 -1.51; Ru -0.57 -2.93 1.51; Ru -0.57 2.93 -1.51; Ru -0.57 2.93 1.51"}}, "at the Al vacancy": {"lone vacancy's formation energy, eV": {"r²SCAN": 3.88, "r²SCAN+rVV10": 3.97, "PBEsol": 3.8, "RPBE": 3.55}, "solution energy, with the making of the vacancy, eV": {"from Ar gas": {"static": {"r²SCAN": 9.71, "r²SCAN+rVV10": 9.6, "PBEsol": 9.25, "RPBE": 9.6}, "with zero-point energies": {"r²SCAN": 9.74, "r²SCAN+rVV10": 9.63, "PBEsol": 9.28, "RPBE": 9.63}}}, "binding energy, eV": {"static": {"r²SCAN": 5.81, "r²SCAN+rVV10": 5.94, "PBEsol": 5.8, "RPBE": 5.57}, "with zero-point energies": {"r²SCAN": 5.83, "r²SCAN+rVV10": 5.96, "PBEsol": 5.82, "RPBE": 5.59}}, "agreement": "r²SCAN, r²SCAN+rVV10, PBEsol and RPBE put the static binding energy from 5.57 to 5.94 eV, a spread of 6% of r²SCAN's value.", "log₁₀ of the vacancies per host atom that would trap half of the guests": {"100 °C": {"r²SCAN": -78.2, "r²SCAN+rVV10": -80.0, "PBEsol": -78.1, "RPBE": -75.0}, "400 °C": {"r²SCAN": -43.2, "r²SCAN+rVV10": -44.2, "PBEsol": -43.2, "RPBE": -41.5}, "800 °C": {"r²SCAN": -27.0, "r²SCAN+rVV10": -27.6, "PBEsol": -27.0, "RPBE": -25.9}}, "the lone vacancy, in r²SCAN": "Its lowest form found isn't the plain one. Site with no atom of its own within 0.7 Å: Ru (2.6 Å from the emptied site). An atom of Ru (0.3 Å from the emptied site) stands on a site of Al.", "in r²SCAN": {"form": "The guest is on a site of Ru, 0.32 Å from its centre. An atom of Ru (2.8 Å from the guest) stands on a site of Al.", "guest's nearest atoms' distances, Å": {"Al": [2.57, 2.74, 2.74, 2.74, 2.89, 2.89, 2.89], "Ru": [2.76, 2.82, 2.82, 2.82, 3.18, 3.18, 3.18]}, "guest's Bader charge, e": -0.29, "guest's Bader volume, Å³": 15.1, "quanta of the guest's vibrations, meV": [23, 24, 24], "relaxation volume, Å³": 12.9, "strain energy of the fixed cell, eV": 0.08, "atoms around the guest (x y z from it, Å)": "Al 1.48 1.48 -1.48; Al 1.44 -1.83 -1.44; Al 1.44 1.44 1.83; Al -1.83 1.44 -1.44; Ru -1.59 -1.59 1.59; Ru -0.18 -0.18 -2.81; Ru 2.81 -0.18 0.18; Ru -0.18 2.81 0.18; Al -1.79 -1.79 -1.38; Al 1.38 -1.79 1.79; Al -1.79 1.38 1.79; Ru -0.20 -3.17 0.20; Ru -3.17 -0.20 0.20; Ru -0.20 -0.20 3.17"}}, "at the Ru vacancy": {"lone vacancy's formation energy, eV": {"r²SCAN": 1.81, "r²SCAN+rVV10": 1.9, "PBEsol": 1.77, "RPBE": 1.62}, "solution energy, with the making of the vacancy, eV": {"from Ar gas": {"static": {"r²SCAN": 7.48, "r²SCAN+rVV10": 7.38, "PBEsol": 7.13, "RPBE": 7.51}, "with zero-point energies": {"r²SCAN": 7.51, "r²SCAN+rVV10": 7.41, "PBEsol": 7.16, "RPBE": 7.54}}}, "binding energy, eV": {"static": {"r²SCAN": 5.96, "r²SCAN+rVV10": 6.08, "PBEsol": 5.88, "RPBE": 5.73}, "with zero-point energies": {"r²SCAN": 5.98, "r²SCAN+rVV10": 6.1, "PBEsol": 5.9, "RPBE": 5.75}}, "agreement": "r²SCAN, r²SCAN+rVV10, PBEsol and RPBE put the static binding energy from 5.73 to 6.08 eV, a spread of 6% of r²SCAN's value.", "log₁₀ of the vacancies per host atom that would trap half of the guests": {"100 °C": {"r²SCAN": -80.5, "r²SCAN+rVV10": -82.1, "PBEsol": -79.3, "RPBE": -77.3}, "400 °C": {"r²SCAN": -44.6, "r²SCAN+rVV10": -45.5, "PBEsol": -43.9, "RPBE": -42.8}, "800 °C": {"r²SCAN": -27.9, "r²SCAN+rVV10": -28.5, "PBEsol": -27.5, "RPBE": -26.8}}, "in r²SCAN": {"form": "The guest is on a site of Ru, 0.0 Å from its centre.", "guest's nearest atoms' distances, Å": {"Al": [2.8, 2.8, 2.8, 2.8, 2.8, 2.8, 2.8, 2.8], "Ru": [2.99, 2.99, 2.99, 2.99, 2.99, 2.99]}, "guest's Bader charge, e": -0.28, "guest's Bader volume, Å³": 15.6, "quanta of the guest's vibrations, meV": [20, 20, 20], "relaxation volume, Å³": 12.5, "strain energy of the fixed cell, eV": 0.08, "atoms around the guest (x y z from it, Å)": "Al -1.62 1.62 1.62; Al 1.62 -1.62 1.62; Al -1.62 -1.62 -1.62; Al -1.62 -1.62 1.62; Al 1.62 1.62 -1.62; Al 1.62 1.62 1.62; Al -1.62 1.62 -1.62; Al 1.62 -1.62 -1.62; Ru 0.00 0.00 2.99; Ru -2.99 0.00 0.00; Ru 0.00 -2.99 0.00; Ru 2.99 0.00 0.00; Ru 0.00 0.00 -2.99; Ru 0.00 2.99 0.00"}}}, "notes_on_the_results": {"doubts": ["The fixed cell holds 0.38 eV of strain with the lowest interstitial, and in a larger one its energy would probably be lower by half of that or more."]}, "run_times": ["a perfect crystal, relaxed in r²SCAN in VASP, 4 runs (1 to 2 atoms): 42 to 171 s each on 32 vCPUs (AMD EPYC, Intel Xeon).", "a perfect crystal, relaxed in PBEsol in VASP, 3 runs (1 to 2 atoms): 27 to 61 s each on 32 vCPUs (AMD EPYC).", "a perfect crystal, relaxed in RPBE in VASP, 3 runs (1 to 2 atoms): 25 to 104 s each on 32 vCPUs (AMD EPYC).", "a perfect crystal, relaxed in r²SCAN+rVV10 in VASP, 3 runs (1 to 2 atoms): 52 to 169 s each on 32 vCPUs (AMD EPYC, Intel Xeon).", "a reference gas, relaxed in r²SCAN in VASP, with its vibrations (1 atoms): 55 s on 16 vCPUs (AMD EPYC).", "a reference gas, relaxed in PBEsol in VASP, with its vibrations (1 atoms): 25 s on 16 vCPUs (Intel Xeon).", "a reference gas, relaxed in RPBE in VASP, with its vibrations (1 atoms): 31 s on 16 vCPUs (AMD EPYC).", "a reference gas, relaxed in r²SCAN+rVV10 in VASP, with its vibrations (1 atoms): 80 s on 16 vCPUs (Intel Xeon).", "single points in r²SCAN and r²SCAN+rVV10 in VASP, with Bader charges by critic2, and r²SCAN's levels on the fine mesh, 9 runs (107 to 109 atoms): 1,318 to 7,266 s each on 32 vCPUs (AMD EPYC, Intel Xeon).", "a PBEsol single point in VASP, on the coarse mesh, 9 runs (107 to 109 atoms): 600 to 1,127 s each on 16 vCPUs (AMD EPYC, Intel Xeon).", "a RPBE single point in VASP, on the coarse mesh, 9 runs (107 to 109 atoms): 789 to 1,271 s each on 16 vCPUs (AMD EPYC).", "a search for forms and paths with the learned potential PET-MAD-S 1.6, which only proposes structures (109 atoms): 1,218 s on 8 vCPUs (AMD EPYC).", "a search for forms and paths with the learned potential PET-OMat-S 1.0, which only proposes structures (109 atoms): 687 s on 8 vCPUs (Intel Xeon).", "the choice of the next runs, with any further paths from the learned potential PET-MAD-S 1.6, 7 runs: 2 to 293 s each on 4 vCPUs (AMD EPYC).", "a r²SCAN single point in VASP, to screen a proposed structure, 18 runs (107 to 109 atoms): 396 to 1,638 s each on 16 vCPUs (AMD EPYC, Intel Xeon).", "a r²SCAN relaxation in VASP, with the guest's force constants, 5 runs (108 to 109 atoms): 1,606 to 5,285 s each on 32 vCPUs (AMD EPYC, Intel Xeon).", "a r²SCAN search for a saddle in VASP, with the guest's force constants and a descent to its ends, 6 runs (109 atoms): 1,431 to 5,480 s each on 32 vCPUs (AMD EPYC, Intel Xeon).", "PBEsol single points in VASP, with and without spin, 4 runs (108 to 109 atoms): 869 to 1,760 s each on 16 vCPUs (AMD EPYC, Intel Xeon).", "a search for single sites' forms with the learned potential PET-MAD-S 1.6, which only proposes structures, 2 runs (107 atoms): 273 to 316 s each on 4 vCPUs (AMD EPYC).", "a search for single sites' forms with the learned potential PET-OMat-S 1.0, which only proposes structures, 2 runs (107 atoms): 238 to 246 s each on 4 vCPUs (AMD EPYC).", "a r²SCAN relaxation in VASP, 2 runs (107 atoms): 880 to 1,251 s each on 32 vCPUs (AMD EPYC).", "a search for the guest's forms at a vacancy with the learned potential PET-MAD-S 1.6, which only proposes structures, 4 runs (108 atoms): 110 to 356 s each on 8 vCPUs (AMD EPYC, Intel Xeon).", "a search for the guest's forms at a vacancy with the learned potential PET-OMat-S 1.0, which only proposes structures, 2 runs (108 atoms): 139 to 185 s each on 8 vCPUs (AMD EPYC)."]}